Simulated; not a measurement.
{"formula": "Cm2AuP2O", "space_group": "C2/m", "property": "Bader charges", "method": {"name": "r²SCAN, with Bader's analysis of the density", "program": "our DFT code", "known_error": "In our tests on over 100 crystals, our DFT code's and VASP's mean charges of an element differed by 0.01 e in the median, and by about 0.3 e at most, in perchlorates, where our DFT code's match a calculation with all the electrons."}, "notes": ["Sites are numbered by element in the order of the structure's list, and are given only where an element's atoms differ by 0.05 e or more.", "A Bader charge is not an oxidation state: in a salt it's usually smaller, and in an alloy it also counts how the atoms share the space.", "Our own script averages the atoms' charges, and gives any maximum of the density on a bond between two like atoms of a non-metal or metalloid to those atoms.", "Electrons between the atoms, as in an electride, count as an atom's unless the density has a maximum there.", "The values leave out spin–orbit coupling.", "The remaining notes are on the crystal's structure and ground state.", "Nearly all the compounds of Cm from which the hull is built are copies of like elements' compounds, so a missing competing phase is likelier than usual.", "r²SCAN can choose the wrong magnetic order in a metal."], "caution": "The crystal's structure or ground state is in some doubt; see the notes after the results.", "values": {"mean_charges_e": {"Cm": 1.81, "Au": -0.52, "P": -0.89, "O": -1.33}, "charges_of_unlike_sites_e": {"Cm1": 1.9, "Cm2": 1.71, "P1": -0.93, "P2": -0.84}, "mean_basin_volumes_Å3": {"Cm": 18.7, "Au": 23.2, "P": 22.1, "O": 12.6}}, "structure": {"cell": {"a": 15.045, "b": 4.185, "c": 9.783, "beta": 130.38}, "sites": [["Cm", "4i", 0.1312, 0, 0.4501], ["Cm", "4i", 0.1763, 0, 0.12], ["Au", "4i", 0.4152, 0, 0.2028], ["P", "4i", 0.1486, 0, 0.7648], ["P", "4i", 0.4478, 0, 0.853], ["O", "4i", 0.2788, 0, 0.4277]], "relaxed_in": "r²SCAN", "starting_structure": "a guess, made by putting other elements into another crystal's structure, with its cell estimated from like compounds, by learned potentials and a fit to DFT's volumes"}, "ground_state": {"method": "r²SCAN", "program": "our DFT code", "energy_above_hull_meV_per_atom": 6, "magnetic_order": "antiferromagnetic", "kind_of_order_is_decided_in_this_method": false}, "notes_on_the_results": {"notes": ["The remaining notes are on the crystal's structure and ground state.", "The magnetic order is undecided, since the lowest states are too close to rank with confidence.", "The ground state's bands, in r²SCAN, touch or overlap only slightly, and that functional can close a real gap."]}, "run_times": {"this_property": ["Our DFT code, r²SCAN single point with Bader charges (24 atoms, 225 k-points, spin-polarised): 2.7 min on 16 vCPUs (Intel Xeon)."]}}